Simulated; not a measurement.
{"material": "P4₂/mnm RuO₂(100) on Pnma GdGaO₃(001)", "family": "metals on semiconductors and insulators", "design": {"substrate": "GdGaO3", "film": "RuO2", "fit": 1}, "method": "One abrupt interface between two stoichiometric slabs in vacuum, at 0 K, with the film strained to the substrate. Indices are on the axes of each space group's standard setting. Each crystal was relaxed beforehand in r²SCAN+rVV10 in VASP. The learned potential PET-MAD ranked its faces and endings, and with D3 chose the arrangement, and but for magnetic metals and some other magnets set the film's thinning and inner displacements and each slab's far face, which DFT holds as they are. r²SCAN+rVV10 in our DFT code (PAW, 480 eV, dipole correction) relaxed up to 6 Å on each side of the interface, and the same atoms of each slab alone, for up to three pairs of endings. The values are those of the pair with the highest work of separation less the cost of its two cuts, which is the potential's less what the bare slabs gain in DFT. Band edges are those of the unstrained bulk crystals in HSE06, plus any spin–orbit shift from r²SCAN in VASP, lined up by the atoms' potentials in each slab's middle, and followed to the interface along any field there.", "check_against_measurements": {"summary": "The barriers were compared with published measurements on 249 pairs, whatever face was measured and with a pair's two barriers related by its measured gap, and were 0.45 eV off for electrons and 0.53 for holes (root mean square), with the largest misses on wide gaps. Their differences between two substrates under one metal beat predicting none, though for electrons only narrowly without the gaps of over 5 eV, but those between two metals on one substrate didn't: they were 0.44 eV off against 0.38, though 70% of those measured at 0.2 eV or more had the right sign. The works were compared with those of 62 pairs, mostly from liquid drops on ceramics or glass and then raised by 28% (the median by which the solid metals' calculated surface energies exceed their liquids' measured surface tensions), and were 0.76 J/m² too high on average, most of all on nitrides, SiC and diamond, and their differences were worse than predicting none (1.04 against 0.54 J/m²). The dipole is unchecked. Where two metals' barriers were calculated to differ by 0.65 eV or more, the measured difference was typically a third of that, so a ranking of metals is the calculation's, and may not hold in real contacts. The 25 electron barriers that were calculated at 0.6 eV or less, with 1.5 eV or more for holes, were 0.5 eV too low on average. About a fifth of the library was added after this comparison: most of its magnets, ordered alloys and semimetals, every crystal of over 24 atoms, and those with Pr, Nd or a noble gas. Eleven electron barriers with those metals, seven of them Cr's, were then 0.77 eV off, or 0.43 without Cr on BN, which was 2.2 eV too low. Three more were stopped unfinished.", "properties": {"electron barrier": {"bar": "missed, with an error in a change of substrate of 0.63 eV, against a bar of 0.40 and 1.31 for predicting no change", "least_change_taken_as_resolved": "0.65 eV"}, "hole barrier": {"bar": "missed, with an error in a change of substrate of 0.80 eV, against a bar of 0.40 and 1.71 for predicting no change", "least_change_taken_as_resolved": "0.8 eV"}}, "failed": {"a barrier's change between two metals on one substrate": "an error of 0.44 eV, against a bar of 0.40 and 0.38 for predicting no change", "work of separation": "an error in a change of 1.04 J/m², against a bar of 0.45 and 0.54 for predicting no change"}}, "known_limit": "Against measurements of liquid metals on crystals with a gap, this method's works of separation did worse than predicting no change. They are those of ideal, clean faces, and can be many times the measured ones, above all on diamond, SiC and nitrides. Where our DFT code holds a lanthanide's 4f shell in the core, it uses pslibrary's PAW files with an added f projector. That projector was set by agreement with VASP, so a repeat in VASP isn't wholly independent.", "warnings": ["The 4f electrons of Gd are held in the core, as for a trivalent atom, by pslibrary's PAW files with an added f projector that was set by agreement with VASP.", "Nothing tests how far the two crystals would react in time, or whether this interface could be grown. Other faces, endings or oxygen contents can give very different values."], "caution": "Some of these results are doubtful; see the notes after them.", "substrate": {"formula": "GdGaO3", "space_group": "Pnma", "lattice_lengths_A": [5.528, 7.578, 5.285], "face": "(001)", "cells_in_the_ending": 1, "outer_planes_before_relaxing": "O₂, O at 0.5 Å, Gd₂Ga₂ at 1.0 Å, O at 1.6 Å", "on_the_relaxed_bare_face": "each element's outermost atom lies at a depth of 0.0 Å for O, 0.8 Å for Gd and 0.9 Å for Ga", "hse06_gap_eV": 5.82, "r2scan_rvv10_gap_without_spin_orbit_coupling_eV": 4.77, "spin_orbit_coupling_included": true, "bare_ionisation_energy_eV": 7.56, "bare_electron_affinity_eV": 1.74}, "film": {"formula": "RuO2", "space_group": "P4_2/mnm", "lattice_lengths_A": [4.469, 4.469, 3.11], "face": "(100)", "cells_in_the_ending": 1, "outer_planes_before_relaxing": "O, Ru at 0.9 Å, O at 1.7 Å, O at 2.2 Å", "on_the_relaxed_bare_face": "each element's outermost atom lies at a depth of 0.0 Å for O and 0.9 Å for Ru", "note": "The lattice lengths are the unstrained crystal's, and the bare levels the strained film's.", "bare_work_function_eV": 5.8}, "fit": "3 cells of RuO₂(100) on 1 of GdGaO₃(001), with [01-1] along [100], in 41.9 Å² and 124 atoms; the film is strained by +1.8% and −1.2% in the plane and −0.7% along its normal", "values": {"electron_barrier_eV": 3.15, "hole_barrier_eV": 2.67, "work_of_separation_J_per_m2": 2.86, "shortest_distance_across_A": 1.89, "interface_dipole_eV": 0.9}, "standard_errors": {}, "definitions": {"electron_barrier_eV": "The substrate's conduction edge less the Fermi level.", "hole_barrier_eV": "The Fermi level less the substrate's valence edge.", "work_of_separation_J_per_m2": "The energy to part the interface into two relaxed slabs, with the film still strained.", "shortest_distance_across_A": "The shortest distance between an atom of the substrate and one of the film.", "interface_dipole_eV": "How far joining raises the film's levels against the substrate's, from where a common vacuum level puts them."}, "search": ["the learned potential PET-MAD, with D3's dispersion, relaxed 32 placings, and has a work of separation of 2.78 J/m² for this one", "GdGaO₃ ends, before relaxing and in one cell of its face, in O₂, O at 0.5 Å, Gd₂Ga₂ at 1.0 Å, O at 1.6 Å", "RuO₂ ends, before relaxing and in one cell of its face, in O, Ru at 0.9 Å, O at 1.7 Å, O at 2.2 Å", "the potential has no spin, and was given Y in place of Gd"], "other_endings": [], "bonding": "shortest distance across 1.89 Å (Ru–O, the film's atom first); contacts within 1.17 times their covalent radii and 0.7 Å of both atoms' shortest: Ru–O 7.2 per nm² at 1.89–2.16 Å, O–Ga 4.8 per nm² at 1.91–2.05 Å, O–Gd 4.8 per nm² at 2.16–2.47 Å", "structure": {"cell_A": [[5.528, 0.0, 0.0], [0.0, 7.578, 0.0], [0.0, 0.0, 44.8]], "symbols": "O O O Gd Ga Ga Gd O O O O O O Gd Ga Ga Gd O O O O O O Gd Ga Ga Gd O O O O O O Gd Ga Ga Gd O O O O O O Gd Ga Ga Gd O O O O O O Gd Ga Ga Gd O O O O O O Gd Ga Ga Gd O O O O Ru O O Ru O O Ru O O Ru O O Ru O O Ru O O Ru O O Ru O O Ru O O Ru O O Ru O O Ru O O Ru O O Ru O O Ru O O Ru O O Ru O O Ru O", "substrate_atoms": 70, "positions_from_the_learned_potential_A": [[1.83, 3.61, 6.8], [1.83, 0.18, 6.8], [0.12, 5.68, 7.21], [2.92, 1.9, 7.57], [0.16, 7.55, 7.7], [0.17, 3.82, 7.7], [2.43, 5.69, 7.6], [5.22, 1.9, 7.88], [3.9, 4.18, 8.65], [3.9, 7.19, 8.65], [1.07, 4.14, 9.36], [1.08, 7.22, 9.36], [2.54, 1.89, 9.71], [5.15, 5.68, 10.14], [2.78, 7.57, 10.26], [2.78, 3.8, 10.26], [0.34, 1.89, 10.37], [2.97, 5.68, 10.82], [4.41, 3.35, 11.31], [4.41, 0.44, 11.31], [1.66, 3.4, 11.85], [1.66, 0.39, 11.85], [0.17, 5.68, 12.37], [3.11, 1.89, 12.81], [0.0, 0.0, 12.9], [0.0, 3.79, 12.9], [2.42, 5.68, 12.99], [5.36, 1.89, 13.42], [3.87, 4.18, 13.94], [3.87, 7.19, 13.94], [1.11, 4.18, 14.49], [1.11, 7.19, 14.49], [2.6, 1.89, 15.01], [5.18, 5.68, 15.45], [2.76, 0.0, 15.54], [2.76, 3.79, 15.54], [0.35, 1.89, 15.63], [2.93, 5.68, 16.07], [4.42, 3.4, 16.59], [4.42, 0.39, 16.59], [1.66, 3.4, 17.13], [1.66, 0.39, 17.13], [0.17, 5.68, 17.65], [3.11, 1.89, 18.09], [0.0, 0.0, 18.18], [0.0, 3.79, 18.18], [2.42, 5.68, 18.27], [5.36, 1.89, 18.71], [3.84, 4.19, 19.18], [3.85, 7.19, 19.23], [1.11, 4.21, 19.75], [1.09, 7.18, 19.77], [2.58, 1.89, 20.25], [5.16, 5.68, 20.66], [2.76, 7.56, 20.85], [2.74, 3.78, 20.77], [0.37, 1.81, 20.92], [2.96, 5.66, 21.32], [4.44, 3.32, 21.76], [4.41, 0.4, 21.96], [1.64, 3.37, 22.39], [1.66, 0.44, 22.38], [0.18, 5.67, 22.76], [3.16, 1.93, 23.26], [5.52, 7.49, 23.59], [5.45, 3.83, 23.34], [2.38, 5.54, 23.5], [5.34, 1.81, 24.17], [3.75, 4.04, 24.3], [1.3, 6.88, 24.8], [3.13, 4.09, 38.0], [1.76, 5.03, 37.08], [1.89, 3.21, 36.23], [2.84, 5.75, 35.72], [4.45, 4.98, 34.84], [0.54, 4.21, 33.96], [3.3, 4.21, 33.49], [1.7, 4.99, 32.61], [1.95, 3.26, 31.7], [2.87, 5.78, 31.3], [4.47, 4.99, 30.39], [0.55, 4.23, 29.51], [3.31, 4.22, 29.03], [1.7, 4.99, 28.14], [1.88, 3.23, 27.31], [2.88, 5.71, 26.74], [4.53, 4.99, 25.9], [0.75, 4.24, 25.0], [1.29, 6.62, 38.0], [5.44, 7.55, 37.08], [0.05, 5.73, 36.23], [1.0, 0.7, 35.72], [2.61, 7.51, 34.84], [4.22, 6.74, 33.96], [1.46, 6.74, 33.49], [5.38, 7.51, 32.61], [0.11, 5.79, 31.7], [1.03, 0.73, 31.3], [2.62, 7.52, 30.4], [4.22, 6.74, 29.53], [1.48, 6.73, 29.05], [5.38, 7.52, 28.2], [0.07, 5.77, 27.28], [0.99, 0.75, 26.9], [2.59, 7.55, 26.02], [4.03, 6.75, 24.74], [4.97, 1.57, 38.0], [3.6, 2.5, 37.08], [3.73, 0.68, 36.23], [4.68, 3.23, 35.72], [0.77, 2.46, 34.84], [2.38, 1.69, 33.96], [5.15, 1.68, 33.49], [3.54, 2.46, 32.61], [3.79, 0.73, 31.7], [4.71, 3.25, 31.3], [0.78, 2.48, 30.39], [2.38, 1.69, 29.51], [5.14, 1.71, 29.06], [3.53, 2.47, 28.16], [3.79, 0.7, 27.31], [4.69, 3.24, 26.77], [0.77, 2.46, 25.95], [2.4, 1.72, 25.25]], "relaxed_positions_A": [[1.83, 3.61, 6.8], [1.83, 0.18, 6.8], [0.12, 5.68, 7.21], [2.92, 1.9, 7.57], [0.16, 7.55, 7.7], [0.17, 3.82, 7.7], [2.43, 5.69, 7.6], [5.22, 1.9, 7.88], [3.9, 4.18, 8.65], [3.9, 7.19, 8.65], [1.07, 4.14, 9.36], [1.08, 7.22, 9.36], [2.54, 1.89, 9.71], [5.15, 5.68, 10.14], [2.78, 7.57, 10.26], [2.78, 3.8, 10.26], [0.34, 1.89, 10.37], [2.97, 5.68, 10.82], [4.41, 3.35, 11.31], [4.41, 0.44, 11.31], [1.66, 3.4, 11.85], [1.66, 0.39, 11.85], [0.17, 5.68, 12.37], [3.11, 1.89, 12.81], [0.0, 0.0, 12.9], [0.0, 3.79, 12.9], [2.42, 5.68, 12.99], [5.36, 1.89, 13.42], [3.87, 4.18, 13.94], [3.87, 7.19, 13.94], [1.11, 4.18, 14.49], [1.11, 7.19, 14.49], [2.6, 1.89, 15.01], [5.18, 5.68, 15.45], [2.76, 0.0, 15.54], [2.76, 3.79, 15.54], [0.35, 1.89, 15.63], [2.93, 5.68, 16.07], [4.42, 3.4, 16.59], [4.42, 0.39, 16.59], [1.66, 3.4, 17.13], [1.66, 0.39, 17.13], [0.17, 5.68, 17.65], [3.11, 1.89, 18.09], [0.0, 0.0, 18.18], [0.0, 3.79, 18.18], [2.42, 5.68, 18.27], [5.36, 1.89, 18.71], [3.86, 4.16, 19.2], [3.87, 7.21, 19.25], [1.1, 4.18, 19.75], [1.1, 7.2, 19.77], [2.6, 1.89, 20.32], [5.17, 5.68, 20.7], [2.75, 7.57, 20.86], [2.74, 3.78, 20.78], [0.34, 1.82, 20.93], [2.92, 5.66, 21.28], [4.42, 3.36, 21.82], [4.39, 0.37, 22.01], [1.61, 3.41, 22.41], [1.63, 0.41, 22.4], [0.13, 5.67, 22.85], [3.13, 1.94, 23.3], [5.53, 7.5, 23.64], [5.44, 3.83, 23.4], [2.4, 5.55, 23.5], [5.37, 1.81, 24.2], [3.74, 4.05, 24.38], [1.34, 6.91, 24.84], [3.14, 4.1, 38.05], [1.76, 5.03, 37.12], [1.9, 3.21, 36.27], [2.84, 5.76, 35.77], [4.46, 4.99, 34.89], [0.54, 4.22, 34.01], [3.31, 4.21, 33.54], [1.7, 4.99, 32.66], [1.96, 3.27, 31.75], [2.88, 5.79, 31.34], [4.48, 5.0, 30.44], [0.55, 4.23, 29.55], [3.32, 4.23, 29.09], [1.71, 5.0, 28.2], [1.9, 3.23, 27.37], [2.87, 5.71, 26.81], [4.53, 4.99, 25.98], [0.73, 4.23, 25.08], [1.29, 6.62, 38.05], [5.45, 7.56, 37.12], [0.05, 5.74, 36.27], [1.0, 0.71, 35.77], [2.62, 7.51, 34.89], [4.23, 6.74, 34.01], [1.47, 6.74, 33.54], [5.39, 7.52, 32.66], [0.11, 5.79, 31.75], [1.03, 0.73, 31.34], [2.63, 7.53, 30.45], [4.23, 6.75, 29.57], [1.49, 6.74, 29.1], [5.39, 7.52, 28.24], [0.07, 5.78, 27.34], [1.01, 0.75, 26.95], [2.61, 7.54, 26.08], [4.07, 6.76, 24.86], [4.98, 1.57, 38.05], [3.61, 2.51, 37.12], [3.74, 0.69, 36.27], [4.69, 3.23, 35.77], [0.77, 2.46, 34.89], [2.39, 1.69, 34.01], [5.15, 1.69, 33.54], [3.55, 2.47, 32.66], [3.8, 0.74, 31.75], [4.72, 3.26, 31.34], [0.79, 2.48, 30.44], [2.4, 1.7, 29.56], [5.15, 1.71, 29.11], [3.55, 2.48, 28.21], [3.8, 0.7, 27.36], [4.7, 3.24, 26.83], [0.8, 2.47, 26.03], [2.43, 1.73, 25.33]], "largest_force_eV_per_A": 0.046}, "notes_on_the_results": {"warnings": ["The joined cell has rearranged, moving an atom of O in GdGaO₃ by 2.6 Å, and another search could end elsewhere."]}, "run_times": ["structure search with the learned potential PET-MAD and D3 (124 atoms): 225 s on 16 vCPUs (AMD EPYC).", "r²SCAN+rVV10 potentials and edges of a bulk crystal in our DFT code (20 atoms): 6 s on 16 vCPUs (AMD EPYC).", "HSE06 band edges of a bulk crystal in our DFT code (20 atoms): 21 s on 60 vCPUs (AMD EPYC).", "r²SCAN+rVV10 relaxation of a slab in our DFT code, 2 runs (70 to 124 atoms): 107 to 1,667 s each on 16 vCPUs (AMD EPYC, Intel Xeon).", "r²SCAN+rVV10 single point of a slab in our DFT code, 2 runs (70 to 124 atoms): 328 to 818 s each on 16 vCPUs (Intel Xeon).", "r²SCAN+rVV10 relaxation of a slab in our DFT code (54 atoms): 45 s on 16 vCPUs (Intel Xeon).", "r²SCAN+rVV10 single point of a slab in our DFT code (54 atoms): 47 s on 16 vCPUs (Intel Xeon)."]}